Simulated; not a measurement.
{"formula": "YPu4O10", "space_group": "I4/m", "property": "Bader charges", "method": {"name": "r²SCAN+U (U = 1 eV on Pu), with Bader's analysis of the density", "program": "our DFT code", "known_error": "In our tests on over 100 crystals, our DFT code's and VASP's mean charges of an element differed by 0.01 e in the median, and by about 0.3 e at most, in perchlorates, where our DFT code's match a calculation with all the electrons."}, "notes": ["A Bader charge is not an oxidation state: in a salt it's usually smaller, and in an alloy it also counts how the atoms share the space.", "Our own script averages the atoms' charges, and gives any maximum of the density on a bond between two like atoms of a non-metal or metalloid to those atoms.", "Electrons between the atoms, as in an electride, count as an atom's unless the density has a maximum there.", "The values leave out spin–orbit coupling.", "The remaining notes are on the crystal's structure and ground state.", "r²SCAN+U can choose the wrong magnetic order, or give one to a crystal that really has none."], "caution": "The crystal's structure or ground state is in some doubt; see the notes after the results.", "structure": {"cell": {"a": 8.475, "c": 5.405}, "sites": [["Y", "2a", 0, 0, 0], ["Pu", "8h", 0.2002, 0.3988, 0], ["O", "4d", 0, 0.5, 0.25], ["O", "16i", 0.0997, 0.2042, 0.2527]], "relaxed_in": "r²SCAN+U (U = 1 eV on Pu)", "starting_structure": "a guess, made by putting other elements into another crystal's structure, and relaxing or resizing it with learned potentials"}, "values": {"mean_charges_e": {"Y": 2.27, "Pu": 2.54, "O": -1.24}, "mean_basin_volumes_Å3": {"Y": 11.9, "Pu": 14.9, "O": 12.2}}, "ground_state": {"method": "r²SCAN+U", "program": "our DFT code", "energy_above_hull_meV_per_atom": 9, "magnetic_order": "ferromagnetic"}, "notes_on_the_results": {"notes": ["The remaining notes are on the crystal's structure and ground state.", "The ground state's moments on plutonium are the spins alone, without the orbital moments that spin–orbit coupling brings. The real moments on plutonium, and their order, may be quite different, or they may vanish.", "The ground state's Fermi level lies about 0.7 eV below a gap of about 0.3 eV, with 1 hole between them for every 15 atoms.", "The crystal comes out as a metal with its U, which suits insulators: a U favours moments, and an order of charges or orbitals that would open a gap can be missed."]}, "run_times": {"this_property": ["Our DFT code, r²SCAN+U single point with Bader charges (15 atoms, 500 k-points, spin-polarised): 2.2 min on 16 vCPUs (Intel Xeon)."]}}